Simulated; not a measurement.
{"film": "amorphous In–Ga oxide (In:Ga = 1:5)", "defect": "one H in an oxygen vacancy", "series": "Single H atoms in oxygen vacancies in amorphous In–Ga oxide (In:Ga = 1:5), from site to site", "method": "Plane-wave PAW DFT in our DFT code, at the one k-point (¼, ¼, ¼) and at the film's own fixed lattice. r²SCAN found the structures, with the middle of a smooth cutoff at 330 eV in the searches and then at 540 eV. HSE06, DD-PBE0 and HISS are single points at those structures, at 510 eV. DD-PBE0 has 1/ε∞ = 0.298 of exact exchange, by the film's calculated ε∞, and HISS is a double range-separated hybrid. An even number of electrons was relaxed without spin, and then tested for a lower magnetic state in r²SCAN, but in the hybrids only at saddles with a narrow gap. \"HSE06, relaxed\" is no single point, but has each structure converged again in HSE06. At each charge DFT relaxed starting structures about the site, and for a full shell that stayed there a learned potential proposed more. The lowest form at the site was taken, which needn't be the lowest in the cell. Where hops were searched, it then settled, step by step, into any lower minimum that it reaches with its electrons kept, either over less than 0.2 eV or, if that minimum is no hop away, by a way no higher than its lowest hop. Values are for the settled form unless they say otherwise. Only forms with the H on metal were searched, and a hydroxyl beside trapped electrons may lie lower. Further electrons count as the defect's if a metal within 4.2 Å of the H has a good share of them, so their trap may be a new bond beside it. Some starts at −1 moved metals or an O by 1 to 3 Å to make room for one, and how fast such a form arises is unknown. The learned potential followed up only the first round of those starts, and only where that gave a new or lower form. A hop moves an O or H by over 1.5 Å to another site, or changes what an H is bonded to. It keeps any trapped electrons at every minimum and saddle on its way, and in r²SCAN has a barrier back of at least 0.15 eV. Its barrier is r²SCAN's highest saddle over the start, with no zero-point energy or correction for images. Where it has several, those within 0.1 eV of that one were tested too, and some lower ones, as where its prefactor is large. Its rate adds the waiting time over any of them that lengthens the wait by a quarter or more in some method. An untested one may still be the slowest. A rate is along that one way, and counts no time in any minimum but the start. A hop's end may fall further. A single hop may be undone, so these aren't the activation energies of diffusion. Climbing-image nudged elastic bands (NEBs) ran towards the likeliest neighbouring minima. A saddle was sought at each hump, and any that converged was relaxed down both sides, until saddles, or NEBs with no hump, joined the two ends, or a few rounds had run. The lowest hops found are given, with each sort of end in turn. Rates are from harmonic transition-state theory with quantum modes and no thermal expansion, times Skodje and Truhlar's tunnelling factor for a parabolic barrier. A prefactor is one saddle's rate divided by exp(−barrier/kT), so it includes the zero-point energy, which the barrier leaves out. Every method's rate has r²SCAN's prefactor, in which any other mode within 15 cm⁻¹ of zero counts as 15. The modes are the whole cell's, at the lower cutoff. Structures and charges are r²SCAN's. In, Ga and Zn count as bonded to O within 2.65, 2.35 and 2.5 Å, and to H within 2.45, 2.2 and 2.25. A bond to O is broken or made if it passes that by 0.15 Å on both sides. Coordinates are in Å from the O, the vacant site, the H or the middle of two H.", "film's_making": "The film is modelled by 8 cubic, periodic and stoichiometric cells of 180 atoms, with no surface and no hydrogen of their own. A learned potential cooled each from a melt, at 10 K/ps from 1,900 to 700 K, at no pressure. r²SCAN relaxed the cells to zero pressure, though a cube keeps a shear stress of about 1 GPa, and aged them: it put a vacancy (neutral, and +2) or a proton at each O, or a hydride beside each metal atom, relaxed, undid that and relaxed again, and kept any form that was over 0.04 eV lower with no O–O or metal–metal bond. A wider search can still find lower ones. A sputtered or ALD film isn't made so, and its structure may differ.", "known_errors": "At 34 sites r²SCAN's search was repeated with twice the effort and another seed. Of their 50 lowest barriers, 37 stayed within 0.05 eV. The rest moved by a median of 24%, and three several-fold, mostly as the defect began in another form. At the full cutoff and with opposite finite differences, 12 hops' r²SCAN prefactors moved by 0.08 of a decade (root mean square; 20%), but the harmonic approximation itself wasn't tested. Converged again in cells eight times as large, in r²SCAN at the lower cutoff, 61 barriers moved by 0.10 eV (root mean square; 12% of their mean), and most where the defect rearranges the film widely. Nine more had saddles whose filled level lay over r²SCAN's conduction edge or within 0.3 eV of it, and at least four of those ionised. Even with their electrons kept at the defect, the nine fell by 25% on average (17% in HSE06 at those structures), and two by over 75%. At the same structures, 31 r²SCAN barriers differed in VASP by 0.05 eV (root mean square; 6%). Against the RPA at the same structures, 36 barriers of defects with H were on average 12% lower in r²SCAN, and 7 to 8% in HSE06 and DD-PBE0, while HISS's scattered by 12%. For 24 of bare vacancies, the root mean square difference was 5% in HSE06 and DD-PBE0, 10% in r²SCAN and 14% in HISS.", "lab_check": "We found no measured barrier or rate that is known to be this defect's, so these values are unchecked. Models of films' anneals and transistors' drift that were built on like calculations have missed their tests against measurements.", "cell": {"atoms": "In12 Ga60 O108", "side_Å": 12.98, "film's_density_g/cm³": 5.5}, "site": "cell 2, site 177 (InGa2), an O that was chosen at random, apart from its cell's others", "charges": [{"charge": "+1", "start": {"vacant_O_site_in_the_perfect_film": {"its_metals_(and_how_many_O_each_has)": "Ga at 1.84 Å (5 O), Ga at 1.91 Å (6 O), In at 2.15 Å (6 O)", "Bader_charge_e": -1.32, "electron's_potential_energy_over_the_mean_at_O_eV": 0.38}, "hydrogen_is": "H on metal", "hydrogen": [{"nearest_O_Å": 2.63, "its_metals": "Ga at 1.62 Å (4 O)", "Bader_charge_e": -0.47}]}, "search": "36 relaxations at neighbouring places, 25 NEBs and 30 saddles", "hops": [{"hop": "from H on metal to a hydroxyl", "saddles_on_the_way": 1, "H_moves_Å": [2.45], "film's_change": {"furthest_move": "In by 0.63 Å", "move_over_0.5_Å": "1 In", "bonds_broken": "1 In–O and 1 Ga–O"}, "saddle": {"its_unstable_mode_moves_most": "H", "hydrogen": [{"nearest_O_Å": 1.434, "next_O_Å": 2.54, "between_those_O_Å": 2.57, "nearest_O's_metals": "Ga at 1.97 Å (5 O), In at 2.20 Å (6 O), In at 2.22 Å (5 O)", "its_metals": "In at 1.96 Å (4 O), Ga at 2.15 Å (5 O)", "Bader_charge_e": 0.01}], "atoms_within_3.5_Å_of_the_moving_H_xyz": "H 0.00 0.00 0.00; O 1.37 -0.32 -0.30; In -0.69 0.96 1.57; Ga 0.82 -1.74 0.95; O 1.13 -0.31 2.26; O 0.55 2.51 0.58; O -0.84 1.76 -2.14; O 0.48 -2.79 -0.61; Ga 0.58 2.55 -1.28; In 2.80 0.66 1.08; In 1.84 -1.75 -1.91; Ga -3.26 -0.28 0.54; O -0.42 -2.65 2.04; Ga -0.61 0.44 -3.36", "imaginary_wavenumber_cm⁻¹": 1268}, "end": {"hydrogen_is": "a hydroxyl", "hydrogen": [{"nearest_O_Å": 0.968, "next_O_Å": 2.68, "between_those_O_Å": 3.22, "nearest_O's_metals": "Ga at 2.04 Å (5 O), In at 2.25 Å (6 O), In at 2.29 Å (5 O)", "Bader_charge_e": 0.55}], "trapped_electrons": {"of_the_highest_filled_level": "In with 4 O has 21% (and gains 0.67 e), Ga with 4 O has 20% (and gains 0.52 e)", "closest_of_those_metals": "In–Ga at 2.68 Å, against 3.13 in the perfect film"}}, "end_over_the_start_eV": {"r²SCAN": 0.91, "HSE06": 0.76, "DD-PBE0": 0.77, "HISS": 0.81, "HSE06, relaxed": 0.75}, "barrier_eV": {"r²SCAN": 1.96, "HSE06": 1.96, "DD-PBE0": 2.02, "HISS": 2.17, "HSE06, relaxed": 1.96}, "barrier's_range_across_methods": {"eV": 0.22, "percent_of_their_mean": 11}, "zero-point_change_eV": -0.06, "rates": {"100 °C": {"prefactor_THz": 2200.0, "log10_of_the_rate_per_second": {"r²SCAN": -11.2, "HSE06": -11.2, "DD-PBE0": -12.0, "HISS": -14.0, "HSE06, relaxed": -11.1}, "range_in_decades": 2.9, "H's_rate_over_D's": 3.8}, "250 °C": {"prefactor_THz": 800.0, "log10_of_the_rate_per_second": {"r²SCAN": -4.0, "HSE06": -4.0, "DD-PBE0": -4.6, "HISS": -6.0, "HSE06, relaxed": -3.9}, "range_in_decades": 2.1, "H's_rate_over_D's": 2.2}, "400 °C": {"prefactor_THz": 560.0, "log10_of_the_rate_per_second": {"r²SCAN": 0.1, "HSE06": 0.1, "DD-PBE0": -0.4, "HISS": -1.5, "HSE06, relaxed": 0.1}, "range_in_decades": 1.6, "H's_rate_over_D's": 1.8}}}, {"hop": "from H on metal to a hydroxyl", "saddles_on_the_way": 1, "H_moves_Å": [2.89], "film's_change": {"furthest_move": "In by 0.84 Å", "move_over_0.5_Å": "1 In and 1 Ga", "bonds_broken": "1 In–O and 2 Ga–O", "bonds_made": "1 Ga–O"}, "saddle": {"its_unstable_mode_moves_most": "H", "hydrogen": [{"nearest_O_Å": 1.391, "next_O_Å": 2.47, "between_those_O_Å": 3.06, "nearest_O's_metals": "Ga at 1.81 Å (4 O), Ga at 1.85 Å (4 O)", "its_metals": "Ga at 1.67 Å (3 O)", "Bader_charge_e": 0.05}], "atoms_within_3.5_Å_of_the_moving_H_xyz": "H 0.00 0.00 0.00; O -0.88 -0.56 0.92; Ga -0.72 0.65 -1.36; Ga 0.26 -1.77 1.64; O -0.77 2.34 -0.02; In 1.46 2.07 0.35; O -1.63 -1.03 -1.68; O 1.74 -1.85 0.60; O 0.61 1.66 2.21; Ga -2.43 -0.18 1.87; Ga 2.91 -0.84 -0.54; O 3.01 0.61 0.80; Ga -0.98 2.58 1.83; O -1.77 1.79 -2.32", "imaginary_wavenumber_cm⁻¹": 1299}, "end": {"hydrogen_is": "a hydroxyl", "hydrogen": [{"nearest_O_Å": 1.072, "next_O_Å": 1.41, "between_those_O_Å": 2.48, "nearest_O's_metals": "Ga at 1.86 Å (4 O), Ga at 1.89 Å (4 O)", "Bader_charge_e": 0.63}], "trapped_electrons": {"of_the_highest_filled_level": "Ga with 3 O has 22% (and gains 0.61 e), In with 4 O has 20% (and gains 0.61 e)", "closest_of_those_metals": "Ga–In at 2.63 Å, against 3.13 in the perfect film"}}, "end_over_the_start_eV": {"r²SCAN": 0.86, "HSE06": 0.7, "DD-PBE0": 0.73, "HISS": 0.8, "HSE06, relaxed": 0.7}, "barrier_eV": {"r²SCAN": 2.17, "HSE06": 2.21, "DD-PBE0": 2.28, "HISS": 2.42, "HSE06, relaxed": 2.21}, "barrier's_range_across_methods": {"eV": 0.25, "percent_of_their_mean": 11}, "zero-point_change_eV": -0.06, "rates": {"100 °C": {"prefactor_THz": 1100.0, "log10_of_the_rate_per_second": {"r²SCAN": -14.2, "HSE06": -14.9, "DD-PBE0": -15.7, "HISS": -17.6, "HSE06, relaxed": -14.8}, "range_in_decades": 3.4, "H's_rate_over_D's": 3.5}, "250 °C": {"prefactor_THz": 420.0, "log10_of_the_rate_per_second": {"r²SCAN": -6.3, "HSE06": -6.7, "DD-PBE0": -7.3, "HISS": -8.7, "HSE06, relaxed": -6.7}, "range_in_decades": 2.4, "H's_rate_over_D's": 2.0}, "400 °C": {"prefactor_THz": 300.0, "log10_of_the_rate_per_second": {"r²SCAN": -1.8, "HSE06": -2.1, "DD-PBE0": -2.6, "HISS": -3.6, "HSE06, relaxed": -2.1}, "range_in_decades": 1.9, "H's_rate_over_D's": 1.7}}}, {"hop": "H moves among the metals", "saddles_on_the_way": 2, "H_moves_Å": [3.51], "film's_change": {"furthest_move": "Ga by 0.40 Å", "bonds_broken": "1 Ga–O"}, "saddle": {"its_unstable_mode_moves_most": "H", "hydrogen": [{"nearest_O_Å": 2.225, "its_metals": "Ga at 1.60 Å (3 O)", "Bader_charge_e": -0.43}], "atoms_within_3.5_Å_of_the_moving_H_xyz": "H 0.00 0.00 0.00; Ga 0.51 1.51 -0.11; O 1.80 -0.89 0.96; O -0.88 1.68 -1.38; Ga -0.67 0.16 -2.34; O 0.43 -1.34 -2.31; O 0.44 2.13 1.64; In 1.79 -2.02 -0.81; Ga 0.78 -2.03 2.00; O 2.19 2.09 -0.62; O 0.35 -3.05 0.44; In -0.53 1.11 3.14; O 0.78 -0.55 3.33", "imaginary_wavenumber_cm⁻¹": 113}, "end": {"hydrogen_is": "H on metal", "hydrogen": [{"nearest_O_Å": 2.314, "its_metals": "Ga at 1.66 Å (4 O), Ga at 1.84 Å (4 O)", "Bader_charge_e": -0.47}]}, "end_over_the_start_eV": {"r²SCAN": 2.03, "HSE06": 2.02, "DD-PBE0": 2.03, "HISS": 2.08, "HSE06, relaxed": 2.01}, "barrier_eV": {"r²SCAN": 2.34, "HSE06": 2.32, "DD-PBE0": 2.32, "HISS": 2.33, "HSE06, relaxed": 2.32}, "barrier's_range_across_methods": {"eV": 0.02, "percent_of_their_mean": 1}, "zero-point_change_eV": 0.0, "rates": {"100 °C": {"prefactor_THz": 21.0, "log10_of_the_rate_per_second": {"r²SCAN": -18.3, "HSE06": -18.0, "DD-PBE0": -18.0, "HISS": -18.2, "HSE06, relaxed": -18.0}, "range_in_decades": 0.3, "H's_rate_over_D's": 1.0}, "250 °C": {"prefactor_THz": 23.0, "log10_of_the_rate_per_second": {"r²SCAN": -9.2, "HSE06": -9.0, "DD-PBE0": -9.0, "HISS": -9.1, "HSE06, relaxed": -9.0}, "range_in_decades": 0.2, "H's_rate_over_D's": 1.0}, "400 °C": {"prefactor_THz": 25.0, "log10_of_the_rate_per_second": {"r²SCAN": -4.1, "HSE06": -4.0, "DD-PBE0": -4.0, "HISS": -4.1, "HSE06, relaxed": -4.0}, "range_in_decades": 0.2, "H's_rate_over_D's": 1.1}}}]}], "note_on_the_runs": "A run of rough relaxations has up to four, with the time of all and the steps of the longest.", "run_times": ["rough r²SCAN relaxations of a search, in our DFT code, 9 runs (180 atoms): 473 to 2,137 s each on 4 vCPUs (AMD EPYC, Intel Xeon).", "rough r²SCAN bands, with their saddles and descents, in our DFT code, 25 runs (180 atoms): 501 to 4,378 s each on 4 vCPUs (AMD EPYC, Intel Xeon).", "r²SCAN saddle search and single point, in our DFT code, 3 runs (180 atoms): 475 to 1,221 s each on 8 vCPUs (Intel Xeon).", "single points in HSE06, DD-PBE0, HISS, with the search for lower states, in our DFT code, 6 runs (180 atoms): 41 to 56 s each on one H100.", "HSE06 saddle search and single point, in our DFT code, 3 runs (180 atoms): 31 to 36 s each on one H100.", "r²SCAN relaxation and single point, in our DFT code, 3 runs (180 atoms): 321 to 397 s each on 8 vCPUs (AMD EPYC, Intel Xeon).", "HSE06 relaxation and single point, in our DFT code, 3 runs (180 atoms): 27 to 34 s each on one H100.", "the whole cell's rough r²SCAN force constants, by finite differences, in our DFT code, 4 runs (180 atoms): 198 to 223 s each on one H100."]}